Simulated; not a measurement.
{"film": "amorphous In–Ga–Zn oxide (In:Ga:Zn = 1:3:2)", "defect": "one added O", "series": "Added O atoms in amorphous In–Ga–Zn oxide (In:Ga:Zn = 1:3:2), from site to site", "method": "Plane-wave PAW DFT in our DFT code, at the one k-point (¼, ¼, ¼) and at the film's own fixed lattice. r²SCAN found the structures, with the middle of a smooth cutoff at 330 eV in the searches and then at 540 eV. HSE06, DD-PBE0 and HISS are single points at those structures, at 510 eV. DD-PBE0 has 1/ε∞ = 0.294 of exact exchange, by the film's calculated ε∞, and HISS is a double range-separated hybrid. An even number of electrons was relaxed without spin, and then tested for a lower magnetic state in r²SCAN, but in the hybrids only at a peroxide's saddles with a narrow gap. \"HSE06, relaxed\" is no single point, but has each structure converged again in HSE06. At each charge DFT relaxed starting structures about the site. Where a first round of those gave a form of the wanted sort, with an even number of electrons, a learned potential proposed more. The lowest form of that sort was taken, which needn't be the lowest in the cell. Where hops were searched, it then settled, step by step, into any lower minimum that it reaches with its charge kept, either over less than 0.2 eV or, if that minimum is no hop away, by a way no higher than its lowest hop. The film wasn't annealed about it. At −2 the added O is an oxide ion like the rest, and is taken to be the one that is left over when all O are matched to the perfect film's sites by the least movement. At 0 two O are bonded, as a peroxide. The first starts lay within about 3.5 Å of the chosen O, and were followed wherever they relaxed to. The charge −1, which has one hole within 4.2 Å of the added O, was searched from their forms. A single hole counts as trapped if two atoms have at least 0.45 of its spin in r²SCAN, by Hirshfeld's moments. r²SCAN tends to spread a hole, and to distort the film too little about it. It may find none where a hybrid would, and the hybrids' single points may bind one too weakly. That, or a missed form, would make the correlation energy U too low. So a hole was also relaxed in HSE06 directly, with the metals pushed back from one O near the defect, and the spin set there. It began from r²SCAN's lowest minimum, or from the form with no hole, and r²SCAN's starts may include its result. In \"HSE06, relaxed\", levels and comparisons between sites take the lower of the two forms, unless that hole went over 4.2 Å away. Where it's over 0.1 eV the lower, those comparisons leave out the other methods' values that involve this charge, as a film's means always do. They leave out those values in every method where HSE06's hole didn't stay at the defect, and r²SCAN's lies over 0.2 eV above one that spread or went elsewhere. A hop moves the defect by over 1.5 Å, or changes which anions are bonded to each other. It keeps its charge all the way, and in r²SCAN has a barrier back of at least 0.15 eV. Ways on which the charge leaves for a band weren't aimed at, and don't count. An oxide ion often moves by pushing on the next, so any O within 3 Å of it may make that move. But where the spare's own place moves no more than 1.5 Å, it's called a rearrangement, and isn't ranked among the ion's hops. A peroxide's paths were searched without spin, so a lower one on which its two holes part would be missed. A hop's barrier is r²SCAN's highest saddle over the start, with no zero-point energy or correction for images. Where it has several, those within 0.1 eV of that one were tested too, and some lower ones, as where its prefactor is large. So was every saddle at which a peroxide's bond is over 1.6 Å long, or shared with a third O, as the hybrids raise those. Its rate adds the waiting time over any of them that lengthens the wait by a quarter or more in some method. An untested one may still be the slowest. A rate is along that one way, and counts no time in any minimum but the start. A hop's end may fall further. A single hop may be undone, so these aren't the activation energies of diffusion. Climbing-image nudged elastic bands (NEBs) ran towards the likeliest neighbouring minima. A saddle was sought at each hump, and any that converged was relaxed down both sides, until saddles, or NEBs with no hump, joined the two ends, or a few rounds had run. The lowest hops found are given, with each sort of end in turn. Rates are from harmonic transition-state theory with quantum modes and no thermal expansion, times Skodje and Truhlar's tunnelling factor for a parabolic barrier. A prefactor is one saddle's rate divided by exp(−barrier/kT), so it includes the zero-point energy, which the barrier leaves out. Every method's rate has r²SCAN's prefactor, in which any other mode within 15 cm⁻¹ of zero counts as 15. The modes are the whole cell's, at the lower cutoff. Structures and charges are r²SCAN's. A way that was still unjoined after a few rounds of NEBs was dropped, unless those put it under every joined hop, in which case more were run. In, Ga and Zn count as bonded to O, F or N within 2.65, 2.35 and 2.5 Å, and to Cl within 0.35 more. Two anions are bonded within 2.1 Å, or 2.3 with Cl. A metal's count of O leaves out an added O₂. Its bond to O is broken or made if it passes that length by 0.15 Å on both sides.", "film's_making": "The film is modelled by 8 cubic, periodic and stoichiometric cells of 168 atoms, with no surface and no hydrogen of their own. A learned potential cooled each from a melt, at 10 K/ps from 1,900 to 700 K, at no pressure. r²SCAN relaxed the cells to zero pressure, though a cube keeps a shear stress of about 1 GPa, and aged them: it put a vacancy (neutral, and +2) or a proton at each O, or a hydride beside each metal atom, relaxed, undid that and relaxed again, and kept any form that was over 0.04 eV lower with no O–O or metal–metal bond. A wider search can still find lower ones. A sputtered or ALD film isn't made so, and its structure may differ.", "known_errors": "At 14 sites of seven such defects in two compositions, r²SCAN's search was repeated with about twice the starts and paths. Two, of F and Cl in an O's place, found lower starts and hadn't ended. Of the others' 14 lowest barriers, eight stayed within 0.05 eV, and six fell, by 3 to 23%, so a lower hop is often missed. Converged again in cells four times as large, in r²SCAN at the lower cutoff, 13 barriers moved by 0.06 eV (root mean square; 4% of their mean), and one of them by about 20%. Another, which moves 26 atoms, didn't converge there. At the same structures, 94 r²SCAN barriers, none of them O₂'s, differed in VASP by 0.05 eV (root mean square; 4% of their mean), and the oxide ion's by 9%. Against the RPA at the same structures, 131 barriers of F, Cl, N₂ and the oxide ion differed by 8% in r²SCAN, 4% in HSE06, 5% in DD-PBE0 and 14% in HISS (root mean squares, over their mean of 1.3 eV). But 31 of a peroxide were on average 5% under the RPA's in r²SCAN, and 28% over it in HSE06, 33% in DD-PBE0 and 55% in HISS. These defects' prefactors weren't tested, and nor was the harmonic approximation.", "lab_check": "We know of no measured barrier or rate that is surely this defect's, so these values are unchecked.", "cell": {"atoms": "In12 Ga36 Zn24 O96", "side_Å": 12.89, "film's_density_g/cm³": 5.48}, "site": "cell 5, site 78, an O that was chosen at random, apart from its cell's others", "charges": [{"charge": "−2", "start": {"it_is": "an oxide ion", "its_anions": [{"atom": "O", "its_metals_(and_how_many_O_each_has)": "Ga at 1.94 Å (4 O), Ga at 1.98 Å (5 O), Ga at 2.02 Å (5 O), In at 2.26 Å (6 O)", "Bader_charge_e": -1.32}]}, "other_charges'_lowest_forms,_with_electrons_at_the_conduction_edge": {"0": {"away_Å": 6.9, "over_this_start,_with_that_move_but_no_barrier_eV": {"r²SCAN": 1.94, "HSE06": 2.25, "DD-PBE0": 3.22, "HISS": 3.11, "HSE06, relaxed": 2.29}}, "−1": {"away_Å": 1.6, "over_this_start,_with_that_move_but_no_barrier_eV": {"r²SCAN": 1.25, "HSE06": 1.53, "DD-PBE0": 2.03, "HISS": 2.07, "HSE06, relaxed": 1.56}}}, "search": "43 relaxations at neighbouring places, 23 NEBs and 30 saddles, some of which may be the same", "hops": [{"hop": "the spare oxide ion moves on", "found_by": "the search from cell 5, site 123, which reached this same start", "the_spare's_place_moves,_whichever_O_takes_it,_by_Å": 4.78, "saddles_on_the_way": 4, "film's_change": {"furthest_move": "O by 2.60 Å", "move_over_0.5_Å": "8 O, 3 Ga and 3 Zn", "bonds_broken": "3 In–O, 4 Ga–O and 3 Zn–O", "bonds_made": "2 In–O, 5 Ga–O and 4 Zn–O"}, "saddle": {"its_unstable_mode_moves_most": "O", "moving_O's_metals": "Ga at 1.76 Å (4 O), Ga at 1.89 Å (5 O)", "atoms_within_3.5_Å_of_the_moving_O_xyz": "O 0.00 0.00 0.00; Ga 0.09 1.75 0.08; Ga 1.77 -0.63 0.13; O 2.06 0.41 -1.47; O 0.97 -2.37 0.22; O 2.23 0.25 1.68; O -1.51 2.30 0.87; Zn 1.04 -0.48 -2.76; O -0.28 2.91 -1.39; Ga -0.06 -2.82 1.69; O 1.42 2.90 0.78; O -1.84 -2.43 1.49; O -1.06 -0.04 -3.24; O -3.23 -0.77 -1.02", "imaginary_wavenumber_cm⁻¹": 57}, "end": {"it_is": "an oxide ion", "its_anions": [{"atom": "O", "its_metals_(and_how_many_O_each_has)": "Ga at 1.81 Å (4 O), Zn at 2.01 Å (5 O), Ga at 2.01 Å (5 O)", "Bader_charge_e": -1.3}]}, "end_over_the_start_eV": {"r²SCAN": 0.5, "HSE06": 0.48, "DD-PBE0": 0.51, "HISS": 0.59, "HSE06, relaxed": 0.48}, "barrier_eV": {"r²SCAN": 0.81, "HSE06": 0.77, "DD-PBE0": 0.79, "HISS": 0.83, "HSE06, relaxed": 0.77}, "barrier's_range_across_methods": {"eV": 0.06, "percent_of_their_mean": 7}, "zero-point_change_eV": 0.02, "rates": {"100 °C": {"prefactor_THz": 2.3, "log10_of_the_rate_per_second": {"r²SCAN": 1.4, "HSE06": 2.0, "DD-PBE0": 1.7, "HISS": 1.2, "HSE06, relaxed": 2.0}, "range_in_decades": 0.8}, "250 °C": {"prefactor_THz": 2.7, "log10_of_the_rate_per_second": {"r²SCAN": 4.6, "HSE06": 5.0, "DD-PBE0": 4.8, "HISS": 4.5, "HSE06, relaxed": 5.0}, "range_in_decades": 0.6}, "400 °C": {"prefactor_THz": 2.8, "log10_of_the_rate_per_second": {"r²SCAN": 6.4, "HSE06": 6.7, "DD-PBE0": 6.6, "HISS": 6.3, "HSE06, relaxed": 6.7}, "range_in_decades": 0.4}}, "notes": ["Much of the cell rearranges on the way, so its barrier and prefactor may depend strongly on the cell's size."]}, {"hop": "the spare oxide ion moves on", "the_spare's_place_moves,_whichever_O_takes_it,_by_Å": 2.08, "saddles_on_the_way": 3, "film's_change": {"furthest_move": "O by 2.08 Å", "move_over_0.5_Å": "5 O and 1 Ga", "bonds_broken": "1 In–O, 3 Ga–O and 1 Zn–O", "bonds_made": "1 In–O, 3 Ga–O and 2 Zn–O"}, "saddle": {"its_unstable_mode_moves_most": "O", "moving_O's_metals": "Ga at 1.90 Å (5 O), In at 2.03 Å (5 O), In at 2.12 Å (6 O)", "atoms_within_3.5_Å_of_the_moving_O_xyz": "O 0.00 0.00 0.00; Ga 1.66 -0.79 0.46; In 0.30 1.65 -1.15; In -1.96 -0.29 0.75; O 2.27 0.57 -0.89; O 0.62 -1.90 1.54; O -1.42 1.53 1.67; O -2.27 -0.06 -1.45; Zn 0.24 1.82 2.26; Ga -1.31 -1.17 -2.52; O 0.46 -1.66 -2.63; O -2.08 -2.37 0.23; Zn 2.04 -0.38 -2.57; O 0.68 3.27 0.10; O 2.69 -2.16 -0.47; O -1.49 2.57 -1.83", "imaginary_wavenumber_cm⁻¹": 98}, "end": {"it_is": "an oxide ion", "its_anions": [{"atom": "O", "its_metals_(and_how_many_O_each_has)": "Ga at 1.96 Å (5 O), Zn at 2.02 Å (4 O), In at 2.11 Å (6 O), In at 2.16 Å (6 O)", "Bader_charge_e": -1.3}]}, "end_over_the_start_eV": {"r²SCAN": 0.47, "HSE06": 0.42, "DD-PBE0": 0.42, "HISS": 0.45, "HSE06, relaxed": 0.41}, "barrier_eV": {"r²SCAN": 0.83, "HSE06": 0.74, "DD-PBE0": 0.73, "HISS": 0.71, "HSE06, relaxed": 0.73}, "barrier's_range_across_methods": {"eV": 0.13, "percent_of_their_mean": 17}, "zero-point_change_eV": 0.05, "rates": {"100 °C": {"prefactor_THz": 1.0, "log10_of_the_rate_per_second": {"r²SCAN": 0.7, "HSE06": 2.0, "DD-PBE0": 2.2, "HISS": 2.5, "HSE06, relaxed": 2.2}, "range_in_decades": 1.7}, "250 °C": {"prefactor_THz": 1.3, "log10_of_the_rate_per_second": {"r²SCAN": 4.1, "HSE06": 5.0, "DD-PBE0": 5.1, "HISS": 5.3, "HSE06, relaxed": 5.1}, "range_in_decades": 1.2}, "400 °C": {"prefactor_THz": 1.5, "log10_of_the_rate_per_second": {"r²SCAN": 5.9, "HSE06": 6.7, "DD-PBE0": 6.7, "HISS": 6.9, "HSE06, relaxed": 6.7}, "range_in_decades": 1.0}}}, {"hop": "the spare oxide ion moves on", "the_spare's_place_moves,_whichever_O_takes_it,_by_Å": 3.87, "saddles_on_the_way": 1, "film's_change": {"furthest_move": "O by 1.89 Å", "move_over_0.5_Å": "6 O and 2 Zn", "bonds_broken": "1 In–O, 2 Ga–O and 3 Zn–O", "bonds_made": "3 Ga–O and 4 Zn–O"}, "saddle": {"its_unstable_mode_moves_most": "O", "moving_O's_metals": "Ga at 1.80 Å (4 O), Zn at 1.96 Å (4 O)", "atoms_within_3.5_Å_of_the_moving_O_xyz": "O 0.00 0.00 0.00; Ga 1.32 0.46 -1.14; Zn 0.70 -1.10 1.46; Ga -1.04 -1.97 -0.75; Zn -0.47 2.66 0.44; O -1.86 -0.77 -1.88; O 0.02 -2.76 0.58; O -2.71 0.04 0.96; Ga -1.62 0.55 2.38; O 2.90 0.95 -0.29; O 0.87 1.58 -2.50; O -0.20 -0.47 3.05; O 2.10 -1.02 -2.05; In -2.98 0.82 -1.05; O 2.61 -1.42 1.49; O -1.85 2.65 -0.82; O -1.02 2.36 2.27", "imaginary_wavenumber_cm⁻¹": 132}, "end": {"it_is": "an oxide ion", "its_anions": [{"atom": "O", "its_metals_(and_how_many_O_each_has)": "Ga at 1.89 Å (5 O), Zn at 1.95 Å (5 O), In at 2.09 Å (6 O)", "Bader_charge_e": -1.29}]}, "end_over_the_start_eV": {"r²SCAN": 0.61, "HSE06": 0.55, "DD-PBE0": 0.56, "HISS": 0.62, "HSE06, relaxed": 0.55}, "barrier_eV": {"r²SCAN": 0.92, "HSE06": 0.87, "DD-PBE0": 0.87, "HISS": 0.86, "HSE06, relaxed": 0.88}, "barrier's_range_across_methods": {"eV": 0.06, "percent_of_their_mean": 7}, "zero-point_change_eV": 0.01, "rates": {"100 °C": {"prefactor_THz": 4.7, "log10_of_the_rate_per_second": {"r²SCAN": 0.2, "HSE06": 0.9, "DD-PBE0": 0.9, "HISS": 1.1, "HSE06, relaxed": 0.8}, "range_in_decades": 0.8}, "250 °C": {"prefactor_THz": 5.4, "log10_of_the_rate_per_second": {"r²SCAN": 3.9, "HSE06": 4.3, "DD-PBE0": 4.4, "HISS": 4.5, "HSE06, relaxed": 4.2}, "range_in_decades": 0.6}, "400 °C": {"prefactor_THz": 5.8, "log10_of_the_rate_per_second": {"r²SCAN": 5.9, "HSE06": 6.2, "DD-PBE0": 6.3, "HISS": 6.3, "HSE06, relaxed": 6.2}, "range_in_decades": 0.5}}}], "barriers_of_the_other_hops_that_were_found,_in_r²SCAN_at_the_lower_cutoff_eV": [1.43, 1.56, 1.62, 1.87, 2.13, 2.25], "notes": ["While its hops were searched, it settled 0.11 eV under the first search's lowest form, in r²SCAN, and they start from there."]}, {"charge": "0", "start": {"it_is": "a peroxide ion", "bonds": ["O–O at 1.493 Å"], "its_anions": [{"atom": "O", "its_metals_(and_how_many_O_each_has)": "Ga at 1.92 Å (5 O), Zn at 2.12 Å (4 O)", "Bader_charge_e": -0.7}, {"atom": "O", "its_metals_(and_how_many_O_each_has)": "Ga at 1.89 Å (4 O), Zn at 2.00 Å (4 O)", "Bader_charge_e": -0.73}]}, "other_charges'_lowest_forms,_with_electrons_at_the_conduction_edge": {"−1": {"away_Å": 6.3, "over_this_start,_with_that_move_but_no_barrier_eV": {"r²SCAN": -0.7, "HSE06": -0.71, "DD-PBE0": -1.19, "HISS": -1.04, "HSE06, relaxed": -0.73}}, "−2": {"away_Å": 6.9, "over_this_start,_with_that_move_but_no_barrier_eV": {"r²SCAN": -1.94, "HSE06": -2.25, "DD-PBE0": -3.22, "HISS": -3.11, "HSE06, relaxed": -2.29}}}, "search": "36 relaxations at neighbouring places, 14 NEBs and 15 saddles, some of which may be the same", "hops": [{"hop": "the O–O bond passes to another pair of O", "saddles_on_the_way": 2, "film's_change": {"furthest_move": "O by 1.85 Å", "move_over_0.5_Å": "3 O", "bonds_broken": "2 Zn–O", "bonds_made": "1 In–O, 2 Ga–O and 1 Zn–O"}, "saddle": {"its_unstable_mode_moves_most": "O", "bonds": ["O–O at 2.029 Å", "O–O at 1.893 Å"], "its_anions": [{"atom": "O", "its_metals_(and_how_many_O_each_has)": "Ga at 1.87 Å (4 O), Ga at 1.94 Å (4 O), Zn at 2.05 Å (4 O)", "Bader_charge_e": -1.09}, {"atom": "O", "its_metals_(and_how_many_O_each_has)": "Zn at 2.00 Å (4 O), Ga at 2.01 Å (5 O), Zn at 2.07 Å (4 O), Ga at 2.28 Å (5 O)", "Bader_charge_e": -1.03}, {"atom": "O", "its_metals_(and_how_many_O_each_has)": "Ga at 1.84 Å (5 O)", "Bader_charge_e": -0.66}], "moving_O's_metals": "Ga at 1.84 Å (5 O)", "atoms_within_3.5_Å_of_the_moving_O_xyz": "O 0.00 0.00 0.00; Ga 1.83 0.02 -0.20; O 0.31 1.16 -1.46; O -0.40 -1.43 1.38; Ga -1.58 -1.80 -0.03; Zn -0.76 2.53 -0.46; Zn -1.50 0.47 -2.18; O -2.62 -0.56 -0.94; O -0.60 -2.54 -1.43; O 2.57 0.46 1.45; O 2.51 -1.48 -0.96; Ga -1.40 -0.67 2.86; O -1.70 2.50 1.21; O 2.91 1.01 -1.39", "imaginary_wavenumber_cm⁻¹": 306}, "end": {"it_is": "a peroxide ion", "bonds": ["O–O at 1.516 Å"], "its_anions": [{"atom": "O", "its_metals_(and_how_many_O_each_has)": "Ga at 1.99 Å (5 O), Ga at 2.09 Å (5 O)", "Bader_charge_e": -0.69}, {"atom": "O", "its_metals_(and_how_many_O_each_has)": "Ga at 2.00 Å (4 O), Ga at 2.02 Å (5 O), Zn at 2.14 Å (4 O)", "Bader_charge_e": -0.76}]}, "end_over_the_start_eV": {"r²SCAN": 0.11, "HSE06": 0.18, "DD-PBE0": 0.21, "HISS": 0.28, "HSE06, relaxed": 0.17}, "barrier_eV": {"r²SCAN": 0.98, "HSE06": 1.38, "DD-PBE0": 1.49, "HISS": 1.7, "HSE06, relaxed": 1.37}, "barrier's_range_across_methods": {"eV": 0.73, "percent_of_their_mean": 53}, "zero-point_change_eV": -0.03, "rates": {"100 °C": {"prefactor_THz": 2.2, "log10_of_the_rate_per_second": {"r²SCAN": -0.8, "HSE06": -6.3, "DD-PBE0": -7.7, "HISS": -10.7, "HSE06, relaxed": -6.2}, "range_in_decades": 9.8}, "250 °C": {"prefactor_THz": 1.8, "log10_of_the_rate_per_second": {"r²SCAN": 2.9, "HSE06": -1.1, "DD-PBE0": -2.1, "HISS": -4.2, "HSE06, relaxed": -1.0}, "range_in_decades": 7.0}, "400 °C": {"prefactor_THz": 1.6, "log10_of_the_rate_per_second": {"r²SCAN": 4.9, "HSE06": 1.9, "DD-PBE0": 1.1, "HISS": -0.5, "HSE06, relaxed": 1.9}, "range_in_decades": 5.5}}}], "barriers_of_the_other_hops_that_were_found,_in_r²SCAN_at_the_lower_cutoff_eV": [1.05, 1.26, 1.32, 1.75, 1.93, 1.93], "notes": ["In r²SCAN, HSE06, DD-PBE0, HISS and relaxed HSE06, another charge's lowest form lies under the top of every hop that was found, so it may sooner change its charge in a film that has free electrons. Doing so in place may take more."]}], "note_on_the_runs": "A run of rough relaxations has up to four, with the time of all and the steps of the longest.", "run_times": ["rough r²SCAN relaxations of a search, in our DFT code, 39 runs (169 atoms): 224 to 2,530 s each on 4 vCPUs (AMD EPYC, AMD EPYC 9755, Intel Xeon).", "rough r²SCAN bands, with their saddles and descents, in our DFT code, 60 runs (169 atoms): 292 to 6,585 s each on 4 vCPUs (AMD EPYC, AMD EPYC 9755, Intel Xeon).", "r²SCAN saddle search and single point, in our DFT code, 5 runs (169 atoms): 234 to 497 s each on 8 vCPUs (AMD EPYC, AMD EPYC 9755, Intel Xeon).", "single points in HSE06, DD-PBE0, HISS, with the search for lower states, in our DFT code, 10 runs (169 atoms): 38 to 93 s each on one H100.", "HSE06 saddle search and single point, in our DFT code, 5 runs (169 atoms): 24 to 51 s each on one H100.", "r²SCAN relaxation and single point, in our DFT code, 5 runs (169 atoms): 178 to 255 s each on 8 vCPUs (AMD EPYC, AMD EPYC 9755).", "HSE06 relaxation and single point, in our DFT code, 5 runs (169 atoms): 27 to 33 s each on one H100.", "the whole cell's rough r²SCAN force constants, by finite differences, in our DFT code, 7 runs (169 atoms): 176 to 241 s each on one H100.", "the whole cell's rough r²SCAN force constants, by finite differences, in our DFT code (169 atoms): 11,052 s on 4 vCPUs (AMD EPYC)."]}